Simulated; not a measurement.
{"formula": "RaCuS3", "space_group": "P2_1", "property": "plasma frequency and Fermi velocity", "method": {"name": "r²SCAN+rVV10", "program": "The DFT code and BoltzTraP2 26.3.1", "known_error": "In our tests on 28 metals, its plasma frequencies missed the measured ones by 13% in the median and were mostly too high, most of all in the magnets Fe and FeSn, at 1.7 and 2.6 times the measured."}, "notes": ["BoltzTraP2 interpolated the bands from 252 irreducible k-points. The sums over the Fermi surface are at 300 K, without spin–orbit coupling. The plasma frequency is Drude's, unscreened. All electrons are taken to have one mean free path λ, which isn't calculated. Correlations that make electrons heavier are left out.", "The remaining notes are on the crystal's structure and ground state.", "Nearly all the compounds of Ra from which the hull is built are copies of like elements' compounds, so a missing competing phase is likelier than usual."], "caution": "The crystal's structure or ground state is in some doubt; see the notes after the results.", "values": {"plasma_frequency_eV": 1.58, "rms_fermi_velocity_1e5_m_per_s": 2.0, "resistivity_times_mean_free_path_1e-16_ohm_m2": 41.5, "lowest_plasma_frequency_eV": 1.06, "highest_plasma_frequency_eV": 1.92, "resistivity_times_mean_free_path_along_best_axis_1e-16_ohm_m2": 30.3, "resistivity_times_mean_free_path_along_worst_axis_1e-16_ohm_m2": 83.9}, "structure": {"cell": {"a": 4.977, "b": 6.489, "c": 7.987, "beta": 101.14}, "sites": [["Ra", "2a", 0.2468, 0, 0.2594], ["Cu", "2a", 0.4605, 0.0021, 0.8476], ["S", "2a", 0.1025, 0.8981, 0.6475], ["S", "2a", 0.2938, 0.5055, 0.3702], ["S", "2a", 0.3119, 0.2994, 0.944]], "relaxed_in": "r²SCAN+rVV10", "starting_structure": "a guess, made by putting other elements into another crystal's structure, with its cell estimated from like compounds, by learned potentials and a fit to DFT's volumes"}, "ground_state": {"method": "r²SCAN+rVV10", "program": "dft", "energy_above_hull_meV_per_atom": 77, "magnetic_order": "none"}, "notes_on_the_results": {"notes": ["The plasma frequency is 1.92 eV along b, 1.64 at 9° from a and 1.06 at 9° from the normal to the ab plane, with a root mean square of 1.58. On their own k-mesh, these sums have 0.60 states per eV and atom at the Fermi level.", "The resistivity times λ is 30.3 × 10⁻¹⁶ Ω m² along b, 36.5 at 8° from a and 83.9 at 8° from the normal to the ab plane, with a harmonic mean of 41.5.", "The remaining notes are on the crystal's structure and ground state.", "Started from a learned potential's guess instead, DFT relaxes the crystal into another form, with space group P2_1 and 23.50 Å³ per atom, which is 3 meV per atom lower."]}, "run_times": {"this_property": ["r²SCAN+rVV10 single point with band energies, 3 runs (10 atoms, 180 k-points): from 56 s (bands at 252 k-points) to 81 s (bands at 320 k-points) on 16 vCPUs (Intel Xeon), summing to 3.2 min.", "BoltzTraP2, band interpolation and Boltzmann transport, 2 runs (10 atoms, 4 bands): 3 s (91 irreducible k-points) and 3 s (252 irreducible k-points) on 4 vCPUs (AMD EPYC).", "Together these used 52 vCPU-minutes."]}}